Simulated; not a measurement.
{"material": "Pbam Ca₂SnO₄(101) on Pm-3m LaAlO₃(110)", "family": "junctions of semiconductors and insulators", "design": {"substrate": "LaAlO3 Pm-3m", "film": "Ca2SnO4", "fit": 1}, "method": "One abrupt interface between two stoichiometric slabs in vacuum, at 0 K, with the film strained to the substrate. Indices are on the axes of each space group's standard setting. Each crystal was relaxed beforehand in r²SCAN+rVV10 in VASP. The learned potential PET-MAD ranked its faces and endings, and with D3 chose the arrangement, and but for magnetic metals and some other magnets set the film's thinning and inner displacements and each slab's far face, which DFT holds as they are. r²SCAN+rVV10 in our DFT code (PAW, 480 eV, dipole correction) relaxed up to 6 Å on each side of the interface, and the same atoms of each slab alone, for up to three pairs of endings. The values are those of the pair with the highest work of separation less the cost of its two cuts, which is the potential's less what the bare slabs gain in DFT. Band edges are those of the unstrained bulk crystals in HSE06, plus any spin–orbit shift from r²SCAN in VASP, lined up by the atoms' potentials in each slab's middle, and followed to the interface along any field there.", "check_against_measurements": {"summary": "The valence offsets were compared with published measurements on 103 pairs, whatever face was measured, and the conduction offsets on 40, many of them derived from measured gaps. They were 0.91 and 0.93 eV off (root mean square). Half of the valence offsets were within 0.38 eV, but 19 missed by over 1 eV, and the worst by 3.9 eV. Sorted afterwards, those with a face that is said to be made neutral by a partly filled plane, or with a warning of a field, did no better than predicting no change, and those with a gap of over 6 eV were about 1.2 eV off. The work and the dipole are unchecked. About a fifth of the library was added after this comparison: most of its magnets, ordered alloys and semimetals, every crystal of over 24 atoms, and those with Pr, Nd or a noble gas.", "properties": {"valence offset": {"bar": "missed, with a mean error in a change of 0.92 eV, against a bar of 0.35 and 1.76 for predicting no change", "least_change_taken_as_resolved": "0.95 eV"}, "conduction offset": {"bar": "missed, with a mean error in a change of 0.70 eV, against a bar of 0.35 and 1.42 for predicting no change", "least_change_taken_as_resolved": "0.95 eV"}}}, "warnings": ["Nothing tests how far the two crystals would react in time, or whether this interface could be grown. Other faces, endings or oxygen contents can give very different values."], "caution": "Some of these results are doubtful; see the notes after them.", "substrate": {"formula": "LaAlO3", "space_group": "Pm-3m", "lattice_lengths_A": [3.775, 3.775, 3.775], "face": "(110)", "cells_in_the_ending": 1, "outer_planes_before_relaxing": "O, LaAlO at 1.3 Å, O₂ at 2.7 Å (the cut goes through a plane of O₂, and leaves it partly filled, with O)", "on_the_relaxed_bare_face": "each element's outermost atom lies at a depth of 0.0 Å for O, 0.9 Å for La and 1.1 Å for Al", "hse06_gap_eV": 4.87, "r2scan_rvv10_gap_without_spin_orbit_coupling_eV": 4.0, "spin_orbit_coupling_included": true, "bare_ionisation_energy_eV": 7.39, "bare_electron_affinity_eV": 2.52}, "film": {"formula": "Ca2SnO4", "space_group": "Pbam", "lattice_lengths_A": [5.748, 9.68, 3.268], "face": "(101)", "cells_in_the_ending": 1, "outer_planes_before_relaxing": "O, CaO at 0.5 Å, CaSn at 0.9 Å, O₂ at 1.3 Å (the cut goes through a plane of O₃, and leaves it partly filled, with O)", "on_the_relaxed_bare_face": "each element's outermost atom lies at a depth of 0.0 Å for O, 0.3 Å for Ca and 0.7 Å for Sn", "note": "The lattice lengths are the unstrained crystal's, and the bare levels the strained film's.", "hse06_gap_eV": 4.47, "r2scan_rvv10_gap_without_spin_orbit_coupling_eV": 3.46, "spin_orbit_coupling_included": true, "bare_ionisation_energy_eV": 6.49, "bare_electron_affinity_eV": 2.01}, "fit": "1 cell of Ca₂SnO₄(101) on 3 of LaAlO₃(110), with [10-1] along [1-11], in 60.5 Å² and 196 atoms; the film is strained by −1.1% and −4.5% in the plane and +2.4% along its normal", "values": {"valence_offset_eV": -0.22, "conduction_offset_eV": -0.61, "work_of_separation_J_per_m2": 1.4, "shortest_distance_across_A": 1.82, "interface_dipole_eV": -1.12, "alignment": "staggered (type II), with the lower conduction edge in Ca₂SnO₄ and the higher valence edge in LaAlO₃"}, "standard_errors": {}, "definitions": {"valence_offset_eV": "The film's valence edge less the substrate's.", "conduction_offset_eV": "The film's conduction edge less the substrate's.", "work_of_separation_J_per_m2": "The energy to part the interface into two relaxed slabs, with the film still strained.", "shortest_distance_across_A": "The shortest distance between an atom of the substrate and one of the film.", "interface_dipole_eV": "How far joining raises the film's levels against the substrate's, from where a common vacuum level puts them."}, "search": ["the learned potential PET-MAD, with D3's dispersion, relaxed 32 placings, and has a work of separation of 1.54 J/m² for this one", "LaAlO₃ ends, before relaxing and in one cell of its face, in O, LaAlO at 1.3 Å, O₂ at 2.7 Å (the cut goes through a plane of O₂, and leaves it partly filled, with O)", "Ca₂SnO₄ ends, before relaxing and in one cell of its face, in O, CaO at 0.5 Å, CaSn at 0.9 Å, O₂ at 1.3 Å (the cut goes through a plane of O₃, and leaves it partly filled, with O)"], "other_endings": [], "bonding": "shortest distance across 1.82 Å (O–Al, the film's atom first); contacts within 1.17 times their covalent radii and 0.7 Å of both atoms' shortest: O–Al 1.7 per nm² at 1.82 Å, Ca–O 8.3 per nm² at 2.22–2.63 Å, O–La 5.0 per nm² at 2.44–2.76 Å", "structure": {"cell_A": [[3.775, 5.338, 0.0], [-7.55, 5.338, 0.0], [0.0, 0.0, 51.2]], "symbols": "O La Al O O O La Al O O O La Al O O O La Al O O O La Al O O O La Al O O O La Al O O O La Al O O O La Al O O O La Al O O O La Al O O O La Al O O O La Al O O O La Al O O O La Al O O O La Al O O O La Al O O O La Al O O O La Al O O O La Al O O O La Al O O O O Ca Sn Ca O O O O Ca Sn Ca O O O O Ca Sn Ca O O O O Ca Sn Ca O O O O Ca Sn Ca O O O O Ca Sn Ca O O O O Ca Sn Ca O O O O Ca Sn Ca O O O O Ca Sn Ca O O O O Ca Sn Ca O O O O Ca Sn Ca O O O O Ca Sn Ca O O O O Ca Sn Ca O O", "substrate_atoms": 105, "positions_from_the_learned_potential_A": [[-5.66, 4.32, 6.7], [-3.77, 10.61, 7.67], [-1.89, 8.16, 7.77], [-3.77, 7.87, 7.6], [-1.89, 6.62, 8.91], [-1.89, 9.23, 9.23], [-3.78, 7.99, 10.41], [-5.66, 5.34, 10.38], [0.0, 0.02, 10.39], [-5.66, 4.06, 11.79], [-1.89, 6.72, 11.68], [-3.77, 5.34, 13.06], [-1.89, 8.01, 13.06], [-3.77, 8.01, 13.06], [-1.89, 6.67, 14.4], [-5.66, 4.0, 14.4], [-3.77, 8.01, 15.73], [-1.89, 5.34, 15.73], [-3.77, 5.34, 15.73], [-1.89, 9.34, 17.06], [-1.89, 6.67, 17.06], [-3.77, 5.34, 18.4], [-1.89, 8.01, 18.4], [-3.77, 8.01, 18.4], [-1.91, 6.71, 19.8], [-5.66, 4.06, 19.66], [-3.77, 8.01, 21.04], [-1.87, 5.33, 21.08], [-3.76, 5.32, 21.13], [-1.98, 9.24, 22.21], [-1.84, 6.58, 22.6], [-3.81, 5.26, 23.73], [-1.9, 8.19, 23.69], [-3.74, 7.85, 23.74], [-5.73, 4.37, 24.78], [1.89, 4.32, 6.7], [0.0, 5.28, 7.67], [1.89, 2.82, 7.77], [0.0, 2.53, 7.6], [-5.66, 6.62, 8.91], [1.89, 3.9, 9.23], [-0.0, 2.65, 10.41], [1.89, 5.34, 10.38], [0.0, 5.36, 10.39], [1.89, 4.06, 11.79], [-5.66, 6.72, 11.68], [0.0, 0.0, 13.06], [1.89, 2.67, 13.06], [0.0, 2.67, 13.06], [-5.66, 6.67, 14.4], [1.89, 4.0, 14.4], [0.0, 2.67, 15.73], [-5.66, 5.34, 15.73], [0.0, 0.0, 15.73], [1.89, 4.0, 17.06], [-5.66, 6.67, 17.06], [0.0, 0.0, 18.4], [-5.66, 8.01, 18.4], [0.0, 2.67, 18.4], [-5.64, 6.7, 19.77], [1.9, 4.01, 19.73], [-0.04, 2.63, 21.08], [-5.68, 5.33, 21.07], [-0.01, 0.04, 21.03], [1.9, 4.01, 22.4], [-5.63, 6.58, 22.53], [3.64, 5.26, 23.87], [-5.62, 8.06, 23.66], [0.08, 2.46, 23.79], [1.93, 3.73, 25.16], [-1.89, 4.32, 6.7], [-3.77, 5.28, 7.67], [-1.89, 2.82, 7.77], [0.0, 7.87, 7.6], [1.89, 6.62, 8.91], [-1.89, 3.9, 9.23], [-0.0, 7.99, 10.41], [-1.89, 5.34, 10.38], [-3.77, 5.36, 10.39], [-1.89, 4.06, 11.79], [-1.89, 1.38, 11.68], [0.0, 5.34, 13.06], [-1.89, 2.67, 13.06], [-3.77, 2.67, 13.06], [-1.89, 1.33, 14.4], [-1.89, 4.0, 14.4], [-0.0, 8.01, 15.73], [1.89, 5.34, 15.73], [0.0, 5.34, 15.73], [-1.89, 4.0, 17.06], [-1.89, 1.33, 17.06], [0.0, 5.34, 18.4], [-1.89, 2.67, 18.4], [-0.0, 8.01, 18.4], [1.89, 6.67, 19.69], [-1.9, 4.03, 19.71], [-3.76, 2.67, 21.06], [1.89, 5.35, 21.04], [0.0, 5.35, 21.03], [-1.78, 3.95, 22.33], [-1.91, 1.38, 22.3], [-0.04, 5.38, 23.7], [-1.92, 2.7, 23.72], [-3.82, 2.81, 23.56], [-1.74, 4.08, 24.94], [-1.49, 2.13, 44.5], [1.23, 3.62, 44.36], [-3.55, 2.57, 44.15], [-0.62, 3.81, 43.81], [2.59, 5.34, 43.9], [-2.52, 4.53, 43.66], [-3.43, 8.65, 43.23], [-0.06, 5.86, 43.15], [-6.89, 6.19, 42.83], [-2.41, 6.6, 42.73], [-5.96, 4.57, 42.26], [-5.5, 7.94, 42.45], [-0.9, 8.37, 42.18], [-0.46, 3.46, 41.77], [-4.34, 5.86, 41.64], [2.17, 4.8, 41.51], [-2.77, 3.91, 41.26], [0.29, 5.33, 41.09], [-0.45, 1.36, 40.83], [-1.61, 5.81, 40.66], [-6.4, 4.59, 40.26], [1.01, 7.14, 40.22], [1.53, 2.19, 40.01], [-1.42, 7.91, 39.79], [-4.89, 5.95, 39.57], [-4.66, 9.27, 39.39], [-3.8, 4.32, 39.19], [0.49, 4.75, 38.97], [-3.42, 7.24, 38.78], [-0.67, 0.75, 38.54], [-1.84, 5.17, 38.37], [1.21, 6.58, 38.15], [0.49, 2.65, 37.92], [-0.68, 7.08, 37.75], [-5.48, 5.94, 37.52], [-1.83, 3.08, 37.33], [2.46, 3.51, 37.09], [-4.3, 3.9, 36.92], [-3.99, 7.24, 36.69], [-3.67, 10.58, 36.47], [-2.89, 5.62, 36.3], [1.41, 6.05, 36.06], [-2.49, 8.54, 35.87], [0.25, 2.05, 35.64], [-0.91, 6.48, 35.46], [-1.64, 2.55, 35.24], [1.41, 3.96, 35.02], [-3.53, 3.05, 34.84], [-4.56, 7.24, 34.61], [-0.91, 4.39, 34.42], [3.38, 4.82, 34.18], [-3.38, 5.2, 34.01], [-3.06, 8.54, 33.79], [-6.53, 6.54, 33.56], [-1.97, 6.93, 33.39], [-1.45, 2.02, 33.15], [-5.35, 4.51, 32.96], [1.18, 3.35, 32.73], [0.01, 7.78, 32.55], [-0.72, 3.85, 32.33], [2.34, 5.26, 32.11], [-2.61, 4.35, 31.94], [-3.63, 8.55, 31.7], [0.01, 5.69, 31.53], [0.53, 0.78, 31.26], [-2.44, 6.52, 31.11], [-5.94, 4.49, 30.89], [-5.62, 7.88, 30.62], [-1.04, 8.24, 30.46], [-0.52, 3.29, 30.26], [-4.44, 5.84, 30.15], [2.09, 4.65, 29.79], [-2.83, 3.73, 29.68], [0.18, 5.13, 29.49], [-0.48, 1.16, 29.18], [-1.69, 5.69, 29.07], [-2.71, 9.87, 28.78], [0.9, 7.0, 28.61], [1.44, 2.08, 28.2], [-1.54, 7.87, 28.04], [-4.91, 5.83, 28.14], [-4.62, 9.07, 27.4], [-3.89, 4.19, 27.66], [0.32, 4.55, 27.44], [-3.55, 6.99, 27.18], [-0.75, 0.69, 26.96], [-2.08, 5.18, 26.83], [1.06, 6.31, 26.68], [0.14, 2.7, 26.18], [-0.74, 6.76, 25.97], [1.76, 6.59, 24.81]], "relaxed_positions_A": [[-5.66, 4.32, 6.7], [-3.77, 10.61, 7.67], [-1.89, 8.16, 7.77], [-3.77, 7.87, 7.6], [-1.89, 6.62, 8.91], [-1.89, 9.23, 9.23], [-3.78, 7.99, 10.41], [-5.66, 5.34, 10.38], [0.0, 0.02, 10.39], [-5.66, 4.06, 11.79], [-1.89, 6.72, 11.68], [-3.77, 5.34, 13.06], [-1.89, 8.01, 13.06], [-3.77, 8.01, 13.06], [-1.89, 6.67, 14.4], [-5.66, 4.0, 14.4], [-3.77, 8.01, 15.73], [-1.89, 5.34, 15.73], [-3.77, 5.34, 15.73], [-1.89, 9.34, 17.06], [-1.89, 6.67, 17.06], [-3.77, 5.34, 18.4], [-1.89, 8.01, 18.4], [-3.77, 8.01, 18.4], [-1.91, 6.72, 19.81], [-5.66, 4.06, 19.67], [-3.77, 8.0, 21.06], [-1.87, 5.32, 21.1], [-3.76, 5.32, 21.14], [-1.98, 9.25, 22.23], [-1.84, 6.58, 22.62], [-3.8, 5.26, 23.72], [-1.9, 8.2, 23.71], [-3.74, 7.86, 23.76], [-5.73, 4.38, 24.8], [1.89, 4.32, 6.7], [0.0, 5.28, 7.67], [1.89, 2.82, 7.77], [0.0, 2.53, 7.6], [-5.66, 6.62, 8.91], [1.89, 3.9, 9.23], [-0.0, 2.65, 10.41], [1.89, 5.34, 10.38], [0.0, 5.36, 10.39], [1.89, 4.06, 11.79], [-5.66, 6.72, 11.68], [0.0, 0.0, 13.06], [1.89, 2.67, 13.06], [0.0, 2.67, 13.06], [-5.66, 6.67, 14.4], [1.89, 4.0, 14.4], [0.0, 2.67, 15.73], [-5.66, 5.34, 15.73], [0.0, 0.0, 15.73], [1.89, 4.0, 17.06], [-5.66, 6.67, 17.06], [0.0, 0.0, 18.4], [-5.66, 8.01, 18.4], [0.0, 2.67, 18.4], [-5.64, 6.7, 19.79], [1.9, 4.01, 19.74], [-0.03, 2.63, 21.09], [-5.68, 5.33, 21.08], [-0.01, 0.04, 21.05], [1.9, 4.02, 22.42], [-5.63, 6.59, 22.54], [3.65, 5.27, 23.87], [-5.62, 8.07, 23.68], [0.08, 2.47, 23.81], [1.93, 3.73, 25.19], [-1.89, 4.32, 6.7], [-3.77, 5.28, 7.67], [-1.89, 2.82, 7.77], [0.0, 7.87, 7.6], [1.89, 6.62, 8.91], [-1.89, 3.9, 9.23], [-0.0, 7.99, 10.41], [-1.89, 5.34, 10.38], [-3.77, 5.36, 10.39], [-1.89, 4.06, 11.79], [-1.89, 1.38, 11.68], [0.0, 5.34, 13.06], [-1.89, 2.67, 13.06], [-3.77, 2.67, 13.06], [-1.89, 1.33, 14.4], [-1.89, 4.0, 14.4], [0.0, 8.01, 15.73], [1.89, 5.34, 15.73], [0.0, 5.34, 15.73], [-1.89, 4.0, 17.06], [-1.89, 1.33, 17.06], [0.0, 5.34, 18.4], [-1.89, 2.67, 18.4], [0.0, 8.01, 18.4], [1.89, 6.67, 19.7], [-1.9, 4.03, 19.72], [-3.76, 2.67, 21.07], [1.89, 5.36, 21.05], [0.0, 5.35, 21.05], [-1.79, 3.96, 22.36], [-1.91, 1.38, 22.33], [-0.04, 5.38, 23.72], [-1.93, 2.7, 23.74], [-3.82, 2.8, 23.58], [-1.74, 4.08, 24.98], [-1.49, 2.13, 44.54], [1.23, 3.63, 44.4], [-3.55, 2.57, 44.2], [-0.62, 3.82, 43.86], [2.59, 5.34, 43.94], [-2.52, 4.53, 43.7], [-3.43, 8.65, 43.28], [-0.06, 5.86, 43.19], [-6.89, 6.19, 42.88], [-2.41, 6.6, 42.78], [-5.96, 4.57, 42.31], [-5.5, 7.94, 42.49], [-0.9, 8.37, 42.22], [-0.46, 3.46, 41.81], [-4.34, 5.86, 41.68], [2.17, 4.8, 41.55], [-2.77, 3.91, 41.3], [0.29, 5.33, 41.13], [-0.45, 1.37, 40.88], [-1.61, 5.82, 40.7], [-6.4, 4.59, 40.31], [1.01, 7.15, 40.26], [1.53, 2.19, 40.06], [-1.42, 7.91, 39.83], [-4.89, 5.95, 39.61], [-4.66, 9.27, 39.44], [-3.8, 4.32, 39.23], [0.49, 4.75, 39.01], [-3.42, 7.24, 38.83], [-0.67, 0.75, 38.59], [-1.84, 5.18, 38.42], [1.21, 6.59, 38.19], [0.49, 2.66, 37.97], [-0.68, 7.08, 37.8], [-5.48, 5.94, 37.56], [-1.83, 3.09, 37.37], [2.46, 3.52, 37.13], [-4.3, 3.9, 36.96], [-3.99, 7.24, 36.74], [-3.67, 10.58, 36.51], [-2.89, 5.63, 36.34], [1.41, 6.05, 36.11], [-2.49, 8.54, 35.92], [0.25, 2.05, 35.68], [-0.91, 6.48, 35.51], [-1.64, 2.55, 35.28], [1.41, 3.96, 35.06], [-3.53, 3.05, 34.89], [-4.56, 7.24, 34.65], [-0.91, 4.39, 34.46], [3.38, 4.82, 34.23], [-3.38, 5.2, 34.05], [-3.06, 8.54, 33.83], [-6.53, 6.55, 33.61], [-1.97, 6.93, 33.43], [-1.45, 2.02, 33.2], [-5.35, 4.51, 33.01], [1.18, 3.36, 32.77], [0.01, 7.78, 32.6], [-0.72, 3.86, 32.38], [2.34, 5.26, 32.15], [-2.61, 4.35, 31.98], [-3.63, 8.55, 31.74], [0.01, 5.7, 31.57], [0.53, 0.79, 31.31], [-2.44, 6.52, 31.14], [-5.94, 4.49, 30.94], [-5.62, 7.89, 30.66], [-1.04, 8.24, 30.51], [-0.52, 3.29, 30.31], [-4.44, 5.84, 30.19], [2.09, 4.66, 29.84], [-2.84, 3.73, 29.73], [0.19, 5.14, 29.53], [-0.48, 1.17, 29.22], [-1.68, 5.68, 29.12], [-2.71, 9.88, 28.83], [0.9, 7.0, 28.65], [1.44, 2.08, 28.24], [-1.54, 7.87, 28.07], [-4.91, 5.83, 28.18], [-4.62, 9.08, 27.43], [-3.89, 4.2, 27.71], [0.32, 4.55, 27.48], [-3.54, 7.01, 27.25], [-0.76, 0.7, 27.01], [-2.07, 5.17, 26.87], [1.06, 6.32, 26.72], [0.14, 2.7, 26.2], [-0.75, 6.76, 26.01], [1.76, 6.59, 24.85]], "largest_force_eV_per_A": 0.015}, "notes_on_the_results": {"warnings": ["LaAlO₃'s bare levels, and so the dipole, are those of its partly filled plane, and may be far from a real surface's. So may the line-up, where the crystals hardly bond.", "Ca₂SnO₄'s bare levels, and so the dipole, are those of its partly filled plane, and may be far from a real surface's. So may the line-up, where the crystals hardly bond.", "The joined cell has rearranged, moving an atom of O in Ca₂SnO₄ by 1.9 Å, and another search could end elsewhere.", "The crystals have begun to react or mix, and the values include that. These atoms have lost at least half of their shortest bonds to their own crystal, and are bonded to the other: 1 O of Ca₂SnO₄ (from Ca to Al)."]}, "run_times": ["structure search with the learned potential PET-MAD and D3 (196 atoms): 590 s on 16 vCPUs (AMD EPYC).", "r²SCAN+rVV10 potentials and edges of a bulk crystal in our DFT code, 2 runs (5 to 14 atoms): 4 to 17 s each on 16 vCPUs (AMD EPYC, Intel Xeon).", "HSE06 band edges of a bulk crystal in our DFT code, 2 runs (5 to 14 atoms): 5 to 13 s each on 16 vCPUs (AMD EPYC).", "r²SCAN+rVV10 relaxation of a slab in our DFT code, 3 runs (91 to 196 atoms): 131 to 998 s each on 16 vCPUs (Intel Xeon).", "r²SCAN+rVV10 single point of a slab in our DFT code, 3 runs (91 to 196 atoms): 73 to 326 s each on 16 vCPUs (Intel Xeon)."]}